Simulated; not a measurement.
{"material": "Pm-3m ZrRh₃(100) on C2/c NdB₃O₆(10-1)", "family": "metals on semiconductors and insulators", "design": {"substrate": "NdB3O6", "film": "ZrRh3", "fit": 1}, "method": "One abrupt interface between two stoichiometric slabs in vacuum, at 0 K, with the film strained to the substrate. Indices are on the axes of each space group's standard setting. Each crystal was relaxed beforehand in r²SCAN+rVV10 in VASP. The learned potential PET-MAD ranked its faces and endings, and with D3 chose the arrangement, and but for magnetic metals and some other magnets set the film's thinning and inner displacements and each slab's far face, which DFT holds as they are. r²SCAN+rVV10 in our DFT code (PAW, 480 eV, dipole correction) relaxed up to 6 Å on each side of the interface, and the same atoms of each slab alone, for up to three pairs of endings. The values are those of the pair with the highest work of separation less the cost of its two cuts, which is the potential's less what the bare slabs gain in DFT. Band edges are those of the unstrained bulk crystals in HSE06, plus any spin–orbit shift from r²SCAN in VASP, lined up by the atoms' potentials in each slab's middle, and followed to the interface along any field there.", "check_against_measurements": {"summary": "The barriers were compared with published measurements on 249 pairs, whatever face was measured and with a pair's two barriers related by its measured gap, and were 0.45 eV off for electrons and 0.53 for holes (root mean square), with the largest misses on wide gaps. Their differences between two substrates under one metal beat predicting none, though for electrons only narrowly without the gaps of over 5 eV, but those between two metals on one substrate didn't: they were 0.44 eV off against 0.38, though 70% of those measured at 0.2 eV or more had the right sign. The works were compared with those of 62 pairs, mostly from liquid drops on ceramics or glass and then raised by 28% (the median by which the solid metals' calculated surface energies exceed their liquids' measured surface tensions), and were 0.76 J/m² too high on average, most of all on nitrides, SiC and diamond, and their differences were worse than predicting none (1.04 against 0.54 J/m²). The dipole is unchecked. Where two metals' barriers were calculated to differ by 0.65 eV or more, the measured difference was typically a third of that, so a ranking of metals is the calculation's, and may not hold in real contacts. The 25 electron barriers that were calculated at 0.6 eV or less, with 1.5 eV or more for holes, were 0.5 eV too low on average. About a fifth of the library was added after this comparison: most of its magnets, ordered alloys and semimetals, every crystal of over 24 atoms, and those with Pr, Nd or a noble gas. Eleven electron barriers with those metals, seven of them Cr's, were then 0.77 eV off, or 0.43 without Cr on BN, which was 2.2 eV too low. Three more were stopped unfinished.", "properties": {"electron barrier": {"bar": "missed, with an error in a change of substrate of 0.63 eV, against a bar of 0.40 and 1.31 for predicting no change", "least_change_taken_as_resolved": "0.65 eV"}, "hole barrier": {"bar": "missed, with an error in a change of substrate of 0.80 eV, against a bar of 0.40 and 1.71 for predicting no change", "least_change_taken_as_resolved": "0.8 eV"}}, "failed": {"a barrier's change between two metals on one substrate": "an error of 0.44 eV, against a bar of 0.40 and 0.38 for predicting no change", "work of separation": "an error in a change of 1.04 J/m², against a bar of 0.45 and 0.54 for predicting no change"}}, "known_limit": "Against measurements of liquid metals on crystals with a gap, this method's works of separation did worse than predicting no change. They are those of ideal, clean faces, and can be many times the measured ones, above all on diamond, SiC and nitrides.", "warnings": ["The 4f electrons of Nd are held in the core, as for a trivalent atom, by pslibrary's PAW files with an added f projector that was set by agreement with VASP.", "In real NdB₃O₆, 4f levels can lie inside this gap, which may then be narrower by half an eV or more, and neither code has them.", "Nothing tests how far the two crystals would react in time, or whether this interface could be grown. Other faces, endings or oxygen contents can give very different values."], "substrate": {"formula": "NdB3O6", "space_group": "C2/c", "lattice_lengths_A": [9.736, 8.083, 6.314], "face": "(10-1)", "cells_in_the_ending": 1, "outer_planes_before_relaxing": "B₂O₄, O₂ at 0.6 Å, Nd₂B₂ at 0.9 Å, O₂ at 1.2 Å", "on_the_relaxed_bare_face": "each element's outermost atom lies at a depth of 0.0 Å for O, 0.1 Å for B and 0.9 Å for Nd", "hse06_gap_eV": 7.45, "r2scan_rvv10_gap_without_spin_orbit_coupling_eV": 6.28, "spin_orbit_coupling_included": true, "bare_ionisation_energy_eV": 7.73, "bare_electron_affinity_eV": 0.28}, "film": {"formula": "ZrRh3", "space_group": "Pm-3m", "lattice_lengths_A": [3.922, 3.922, 3.922], "face": "(100)", "cells_in_the_ending": 1, "outer_planes_before_relaxing": "ZrRh, Rh₂ at 2.0 Å", "on_the_relaxed_bare_face": "each element's outermost atom lies at a depth of 0.0 Å for Rh and 0.1 Å for Zr", "note": "The lattice lengths are the unstrained crystal's, and the bare levels the strained film's.", "bare_work_function_eV": 4.51}, "fit": "4 cells of ZrRh₃(100) on 1 of NdB₃O₆(10-1), with [001] along [101], in 63.7 Å² and 168 atoms; the film is strained by +3.0% and +0.5% in the plane and −1.6% along its normal", "values": {"electron_barrier_eV": 3.33, "hole_barrier_eV": 4.12, "work_of_separation_J_per_m2": 1.07, "shortest_distance_across_A": 2.22, "interface_dipole_eV": 0.9}, "standard_errors": {}, "definitions": {"electron_barrier_eV": "The substrate's conduction edge less the Fermi level.", "hole_barrier_eV": "The Fermi level less the substrate's valence edge.", "work_of_separation_J_per_m2": "The energy to part the interface into two relaxed slabs, with the film still strained.", "shortest_distance_across_A": "The shortest distance between an atom of the substrate and one of the film.", "interface_dipole_eV": "How far joining raises the film's levels against the substrate's, from where a common vacuum level puts them."}, "search": ["the learned potential PET-MAD, with D3's dispersion, relaxed 32 placings of 2 pairs of endings, and has a work of separation of 1.23 J/m² for this one", "NdB₃O₆ ends, before relaxing and in one cell of its face, in B₂O₄, O₂ at 0.6 Å, Nd₂B₂ at 0.9 Å, O₂ at 1.2 Å", "ZrRh₃ ends, before relaxing and in one cell of its face, in ZrRh, Rh₂ at 2.0 Å", "the potential has no spin, and was given La in place of Nd"], "other_endings": ["in the same DFT with ZrRh₃ ending in Rh₂, ZrRh at 2.0 Å, which ranks 0.15 J/m² behind: electron barrier 3.87 eV, hole barrier 3.58 eV, dipole +0.65 eV and work of separation 0.93 J/m², with a bare work function of 4.80 eV for ZrRh₃ and Rh–O nearest across (its joined cell's furthest atom, of Rh, moved 0.14 Å)"], "bonding": "shortest distance across 2.22 Å (Zr–O, the film's atom first); contacts within 1.17 times their covalent radii and 0.7 Å of both atoms' shortest: Zr–O 6.3 per nm² at 2.22–2.63 Å, Rh–B 1.6 per nm² at 2.25 Å, Rh–O 1.6 per nm² at 2.29 Å, Zr–B 4.7 per nm² at 2.66–2.95 Å, Rh–Nd 3.1 per nm² at 3.04–3.30 Å", "structure": {"cell_A": [[7.883, 0.0, 0.0], [0.0, 8.082, 0.0], [0.0, 0.0, 43.2]], "symbols": "O O O O B B O O Nd Nd B B O O B B O O O O O O O O B B O O Nd Nd B B O O B B O O O O O O O O B B O O Nd Nd B B O O B B O O O O O O O O B B O O Nd Nd B B O O B B O O O O O O O O B B O O Nd Nd B B O O B B O O O O O O O O B B O O Nd Nd B B O O B B O O O O Rh Rh Zr Rh Rh Rh Zr Rh Rh Rh Zr Rh Rh Rh Zr Rh Rh Rh Zr Rh Rh Rh Zr Rh Rh Rh Zr Rh Rh Rh Zr Rh Rh Rh Zr Rh Rh Rh Zr Rh Rh Rh Zr Rh Rh Rh Zr Rh", "substrate_atoms": 120, "positions_from_the_learned_potential_A": [[3.42, 3.25, 6.89], [7.36, 0.78, 6.89], [5.7, 2.52, 6.86], [1.75, 1.52, 6.86], [4.79, 3.52, 6.96], [0.85, 0.52, 6.96], [1.14, 7.27, 7.12], [5.07, 4.85, 7.11], [2.7, 5.58, 7.76], [6.64, 6.54, 7.76], [2.64, 2.27, 7.66], [6.58, 1.77, 7.66], [0.3, 4.73, 7.9], [4.25, 7.38, 7.9], [4.46, 0.55, 8.34], [0.52, 3.49, 8.34], [3.51, 1.51, 8.57], [7.45, 2.53, 8.58], [5.8, 0.88, 8.64], [1.86, 3.16, 8.64], [7.64, 7.17, 10.05], [3.7, 4.95, 10.06], [2.05, 6.54, 10.08], [5.99, 5.58, 10.08], [1.1, 7.53, 10.29], [5.04, 4.6, 10.29], [5.28, 3.35, 10.65], [1.33, 0.69, 10.64], [6.85, 1.59, 10.9], [2.9, 2.45, 10.9], [6.86, 6.3, 10.99], [2.92, 5.82, 10.99], [4.49, 0.69, 11.25], [0.55, 3.35, 11.26], [0.79, 4.59, 11.66], [4.73, 7.54, 11.66], [7.72, 5.56, 11.88], [3.78, 6.56, 11.88], [2.14, 4.93, 11.9], [6.08, 7.19, 11.9], [3.91, 3.15, 13.22], [7.85, 0.89, 13.22], [6.21, 2.52, 13.25], [2.27, 1.52, 13.25], [5.26, 3.51, 13.44], [1.32, 0.54, 13.44], [1.55, 7.36, 13.81], [5.49, 4.76, 13.81], [3.14, 5.63, 14.14], [7.08, 6.49, 14.14], [3.14, 2.26, 14.14], [7.08, 1.78, 14.14], [0.79, 4.76, 14.46], [4.73, 7.36, 14.46], [4.96, 0.54, 14.83], [1.02, 3.51, 14.83], [4.01, 1.52, 15.02], [0.07, 2.52, 15.02], [6.31, 0.89, 15.05], [2.37, 3.15, 15.05], [0.2, 7.19, 16.37], [4.14, 4.93, 16.37], [2.5, 6.56, 16.4], [6.44, 5.56, 16.4], [1.55, 7.55, 16.59], [5.49, 4.58, 16.59], [5.72, 3.32, 16.96], [1.78, 0.72, 16.96], [7.31, 1.59, 17.28], [3.37, 2.45, 17.28], [7.31, 6.3, 17.28], [3.37, 5.82, 17.28], [4.96, 0.72, 17.61], [1.02, 3.32, 17.61], [1.25, 4.58, 17.98], [5.19, 7.55, 17.98], [0.3, 5.56, 18.17], [4.24, 6.56, 18.17], [2.6, 4.93, 18.2], [6.54, 7.19, 18.2], [4.36, 3.18, 19.75], [0.4, 0.9, 19.76], [6.64, 2.53, 19.73], [2.68, 1.6, 19.74], [5.71, 3.52, 19.94], [1.76, 0.59, 19.92], [2.03, 7.4, 20.2], [5.97, 4.78, 20.29], [3.62, 5.7, 20.47], [7.56, 6.55, 20.52], [3.56, 2.3, 20.64], [7.51, 1.81, 20.62], [1.26, 4.78, 20.86], [5.2, 7.53, 20.59], [5.37, 0.6, 21.19], [1.45, 3.54, 21.3], [4.38, 1.5, 21.54], [0.47, 2.58, 21.51], [6.69, 0.96, 21.58], [2.79, 3.18, 21.57], [0.81, 7.26, 22.97], [4.77, 5.77, 22.72], [3.14, 7.35, 23.42], [7.1, 5.54, 22.93], [1.88, 7.8, 23.68], [5.85, 4.94, 23.04], [5.68, 3.66, 23.42], [1.67, 0.8, 24.5], [7.36, 1.92, 23.87], [3.54, 2.46, 23.93], [7.81, 6.43, 23.8], [3.87, 6.17, 23.79], [5.19, 0.78, 24.8], [1.29, 3.48, 23.89], [1.69, 4.71, 24.19], [5.66, 7.53, 25.08], [0.83, 5.66, 24.74], [4.72, 6.42, 25.0], [3.02, 5.0, 24.03], [7.0, 7.35, 24.59], [7.16, 5.24, 36.34], [5.19, 3.23, 36.34], [5.19, 5.25, 34.54], [7.16, 3.23, 34.57], [7.16, 5.25, 32.62], [5.19, 3.23, 32.62], [5.19, 5.26, 30.73], [7.17, 3.23, 30.7], [7.14, 5.27, 28.74], [5.2, 3.24, 28.8], [5.19, 5.16, 26.88], [7.19, 3.14, 26.92], [3.22, 5.24, 36.34], [1.25, 3.23, 36.34], [1.25, 5.25, 34.54], [3.22, 3.23, 34.57], [3.22, 5.25, 32.62], [1.25, 3.23, 32.62], [1.25, 5.24, 30.72], [3.22, 3.23, 30.7], [3.22, 5.24, 28.77], [1.25, 3.21, 28.75], [1.16, 5.31, 26.94], [3.23, 3.2, 26.91], [7.16, 1.2, 36.34], [5.19, 7.27, 36.34], [5.19, 1.21, 34.54], [7.16, 7.27, 34.57], [7.16, 1.21, 32.62], [5.19, 7.27, 32.62], [5.2, 1.2, 30.72], [7.17, 7.27, 30.7], [7.19, 1.18, 28.78], [5.2, 7.25, 28.78], [5.2, 1.32, 26.92], [7.04, 7.36, 26.84], [3.22, 1.2, 36.34], [1.25, 7.27, 36.34], [1.25, 1.21, 34.54], [3.22, 7.27, 34.57], [3.22, 1.21, 32.62], [1.25, 7.27, 32.62], [1.25, 1.22, 30.73], [3.23, 7.27, 30.71], [3.21, 1.2, 28.79], [1.25, 7.27, 28.77], [1.37, 1.15, 26.83], [3.19, 7.24, 26.97]], "relaxed_positions_A": [[3.42, 3.25, 6.89], [7.36, 0.78, 6.89], [5.7, 2.52, 6.86], [1.75, 1.52, 6.86], [4.79, 3.52, 6.96], [0.85, 0.52, 6.96], [1.14, 7.27, 7.12], [5.07, 4.85, 7.11], [2.7, 5.58, 7.76], [6.64, 6.54, 7.76], [2.64, 2.27, 7.66], [6.58, 1.77, 7.66], [0.3, 4.73, 7.9], [4.25, 7.38, 7.9], [4.46, 0.55, 8.34], [0.52, 3.49, 8.34], [3.51, 1.51, 8.57], [7.45, 2.53, 8.58], [5.8, 0.88, 8.64], [1.86, 3.16, 8.64], [7.64, 7.17, 10.05], [3.7, 4.95, 10.06], [2.05, 6.54, 10.08], [5.99, 5.58, 10.08], [1.1, 7.53, 10.29], [5.04, 4.6, 10.29], [5.28, 3.35, 10.65], [1.33, 0.69, 10.64], [6.85, 1.59, 10.9], [2.9, 2.45, 10.9], [6.86, 6.3, 10.99], [2.92, 5.82, 10.99], [4.49, 0.69, 11.25], [0.55, 3.35, 11.26], [0.79, 4.59, 11.66], [4.73, 7.54, 11.66], [7.72, 5.56, 11.88], [3.78, 6.56, 11.88], [2.14, 4.93, 11.9], [6.08, 7.19, 11.9], [3.91, 3.15, 13.22], [7.85, 0.89, 13.22], [6.21, 2.52, 13.25], [2.27, 1.52, 13.25], [5.26, 3.51, 13.44], [1.32, 0.54, 13.44], [1.55, 7.36, 13.81], [5.49, 4.76, 13.81], [3.14, 5.63, 14.14], [7.08, 6.49, 14.14], [3.14, 2.26, 14.14], [7.08, 1.78, 14.14], [0.79, 4.76, 14.46], [4.73, 7.36, 14.46], [4.96, 0.54, 14.83], [1.02, 3.51, 14.83], [4.01, 1.52, 15.02], [0.07, 2.52, 15.02], [6.31, 0.89, 15.05], [2.37, 3.15, 15.05], [0.2, 7.19, 16.37], [4.14, 4.93, 16.37], [2.5, 6.56, 16.4], [6.44, 5.56, 16.4], [1.55, 7.55, 16.59], [5.49, 4.58, 16.59], [5.72, 3.32, 16.96], [1.78, 0.72, 16.96], [7.31, 1.59, 17.28], [3.37, 2.45, 17.28], [7.31, 6.3, 17.28], [3.37, 5.82, 17.28], [4.96, 0.72, 17.61], [1.02, 3.32, 17.61], [1.25, 4.58, 17.98], [5.19, 7.55, 17.98], [0.3, 5.56, 18.17], [4.24, 6.56, 18.17], [2.6, 4.93, 18.2], [6.54, 7.19, 18.2], [4.34, 3.16, 19.61], [0.37, 0.89, 19.6], [6.63, 2.53, 19.57], [2.66, 1.59, 19.58], [5.69, 3.53, 19.79], [1.74, 0.57, 19.75], [2.01, 7.38, 20.03], [5.94, 4.79, 20.12], [3.6, 5.71, 20.4], [7.56, 6.52, 20.43], [3.55, 2.28, 20.51], [7.49, 1.81, 20.48], [1.28, 4.78, 20.77], [5.21, 7.45, 20.56], [5.36, 0.57, 21.09], [1.45, 3.53, 21.18], [4.35, 1.46, 21.39], [0.47, 2.56, 21.35], [6.68, 0.97, 21.43], [2.79, 3.15, 21.43], [0.76, 7.21, 22.65], [4.71, 5.55, 22.54], [3.1, 7.16, 23.01], [7.04, 5.51, 22.69], [1.89, 7.74, 23.3], [5.85, 4.8, 22.82], [5.76, 3.51, 23.15], [1.75, 0.78, 24.07], [7.39, 1.86, 23.66], [3.56, 2.48, 23.76], [7.77, 6.42, 23.54], [3.84, 6.08, 23.58], [5.18, 0.82, 24.52], [1.26, 3.45, 23.68], [1.65, 4.68, 23.99], [5.64, 7.57, 24.81], [0.79, 5.67, 24.48], [4.69, 6.47, 24.75], [3.01, 4.93, 23.99], [6.97, 7.39, 24.27], [7.17, 5.32, 36.06], [5.2, 3.3, 36.07], [5.2, 5.33, 34.27], [7.17, 3.3, 34.3], [7.17, 5.32, 32.35], [5.2, 3.3, 32.35], [5.2, 5.33, 30.42], [7.17, 3.3, 30.49], [7.15, 5.34, 28.46], [5.21, 3.31, 28.54], [5.18, 5.34, 26.68], [7.15, 3.2, 26.67], [3.23, 5.32, 36.06], [1.26, 3.3, 36.07], [1.26, 5.33, 34.27], [3.23, 3.3, 34.3], [3.23, 5.32, 32.35], [1.26, 3.3, 32.35], [1.25, 5.31, 30.4], [3.23, 3.31, 30.48], [3.23, 5.33, 28.49], [1.25, 3.29, 28.45], [1.19, 5.4, 26.7], [3.26, 3.24, 26.68], [7.17, 1.28, 36.06], [5.2, 7.35, 36.07], [5.2, 1.29, 34.27], [7.17, 7.35, 34.3], [7.17, 1.28, 32.35], [5.2, 7.35, 32.35], [5.21, 1.29, 30.42], [7.18, 7.35, 30.49], [7.2, 1.25, 28.52], [5.2, 7.34, 28.54], [5.2, 1.33, 26.68], [7.06, 7.43, 26.55], [3.23, 1.28, 36.06], [1.26, 7.35, 36.07], [1.26, 1.29, 34.27], [3.23, 7.35, 34.3], [3.23, 1.28, 32.35], [1.26, 7.35, 32.35], [1.26, 1.3, 30.42], [3.23, 7.35, 30.52], [3.22, 1.26, 28.54], [1.25, 7.34, 28.48], [1.36, 1.23, 26.63], [3.23, 7.35, 26.67]], "largest_force_eV_per_A": 0.055}, "notes_on_the_results": {"warnings": ["Alone, the slab of NdB₃O₆ carries a field, by which its bare levels were moved 0.13 eV."]}, "run_times": ["structure search with the learned potential PET-MAD and D3 (168 atoms): 1,050 s on 16 vCPUs (AMD EPYC).", "r²SCAN+rVV10 potentials and edges of a bulk crystal in our DFT code (20 atoms): 10 s on 16 vCPUs (AMD EPYC).", "HSE06 band edges of a bulk crystal in our DFT code (20 atoms): 57 s on 16 vCPUs (AMD EPYC).", "r²SCAN+rVV10 relaxation of a slab in our DFT code, 5 runs (48 to 168 atoms): 58 to 916 s each on 16 vCPUs (AMD EPYC, Intel Xeon).", "r²SCAN+rVV10 single point of a slab in our DFT code, 5 runs (48 to 168 atoms): 26 to 363 s each on 16 vCPUs (AMD EPYC, Intel Xeon)."]}